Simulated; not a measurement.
{"property": "binding of a point defect to a dislocation", "host": "Zr", "host_structure": "hcp", "dislocation": "prismatic ⟨a⟩ edge dislocation", "burgers_vector": "1/3⟨11-20⟩, 3.18 Å long", "line": "[0001]", "glide_plane": "{1-100}", "defect": "Ta in place of Zr", "series": ["Substitutes for Zr, and its vacancy, at the prismatic ⟨a⟩ edge dislocation in Zr, by defect", "Ta in place of Zr at the dislocations of Zr, by dislocation", "Substitutional Ta at the prismatic ⟨a⟩ edge dislocation in hcp elements, by host"], "definition": "The defect's energy in the perfect crystal less that at its best place found at the core, each over the same cell without it, so that a positive value means attraction. The defect is defined by the atoms added and removed, and may take any shape.", "cell": "A periodic cell of 648 atoms, 10.2 Å long along the line, has two straight dislocations of opposite sign. Each lies 25 Å from the nearest other, and the cell was strained to cancel its mean normal stresses across the line, which leaves shear stresses of up to 0.1 GPa. Like dislocations repeat every 43 Å on a glide plane, which makes a split or spread core narrower than a lone one. One dislocation takes the defect.", "method": "Plane-wave PAW DFT in our DFT code, at 0 K, with no vibrations or spin–orbit coupling. Every run has a cutoff of 330 eV (the middle of its fade, and below the program's default for many elements) and Gaussian smearing of 0.25 eV. PBEsol relaxed the structures, at its own lattice. The values in r²SCAN and RPBE are single points on those, scaled to each one's own volume. Each supercell's energy follows our DFT code's search for lower electronic states, magnetic ones included. The reference is a perfect supercell of 256 atoms with the same length along the line. Forces are under 0.02 eV/Å, with the atoms over 13 Å across the line from the defect held, on a 1×1×2 k-mesh that is shifted by a quarter step. Half-shifted meshes of 2×2×6 and 3×3×6 in the two cells, run from the same moments with no new search, change PBEsol's binding by -0.01 eV, which is added to each method's value. They also decide between places within 0.08 eV.", "search": "At the core the learned potential PET-MAD made 47 relaxations, from unlike sites and from random leaps. DFT relaxed 4 structures: the lowest of those and some sites picked for their strain or bonding. The perfect crystal was searched likewise, with 1 in DFT.", "known_errors": "This kind of calculation narrowly missed its check against measurements. r²SCAN gave 9 of 13 bindings within a factor of 1.5 (median error 18%), while H in Al, N in Fe, O in Ta and Ag in Al were 36 to 70% too weak. Differences between like cases had 13 of 16 signs right, but a median error of 53%, where 50% was allowed. That covers only the hosts Al, Fe, Ni, Cu, Ag, Ta and W. In a test with embedded-atom potentials, this cell bound a vacancy 27% more strongly in Mg and 57% more strongly in Zr than a cell over twice as wide. In 5 DFT repeats, a line at least half as long again changed the binding by 0.015 eV (3%) on average. In 11 random cases, a search twice as wide and from another seed changed none by over 0.03 eV (3%). On nine bindings in Al, Cu, Mo and W, eight of them in smaller cells, r²SCAN in VASP differed by 0.012 eV (2%) on average, and by at most 0.035 eV (9%). On 27 in Al, Nb and Ta it differed by 0.029 eV (4%) on average, and most for Fe, whose moments differed too: by 0.12 eV (14%) in Ta, and by 0.23 eV in Nb, where our DFT code found no binding. In 58 tests of r²SCAN, PBEsol and RPBE on small cells, these settings gave forces within 0.5% of those at 600 eV with the default cores.", "binding_energy_eV": {"PBEsol": 0.33, "r²SCAN": 0.36, "RPBE": 0.36}, "agreement": "All find attraction. They span 0.03 eV, or 9% of their mean size.", "by_place": {"about": "PBEsol's binding at each unlike place that it relaxed, on the relaxations' mesh, plus the finer meshes' change of the best place's binding. So the other rows can be 0.1 eV off.", "columns": ["x from the core's middle (Å)", "y", "the clean site's volume (% over the crystal's)", "nearest atoms", "binding (eV)"], "rows": [[0.9, -1.6, -4.2, "11 Zr at 2.84–3.25 Å", 0.33], [19.3, 2.9, 0.0, "12 Zr at 3.06–3.19 Å", 0.02, "between the dislocations"], [1.1, 1.5, 9.0, "13 Zr at 2.91–3.51 Å", -0.22]]}, "structures_in_PBEsol": {"about": "Of the main states. Atoms are given in Å from the guest, with z along the line, and at the core y normal to {1-100}. The crystal's nearest neighbours are 3.17 Å apart. A Löwdin charge depends on its basis, and suits only a comparison of the two places.", "clean_core": {"atoms_unlike_the_crystal's_by_common_neighbour_analysis_in_5.12_ang_of_line": {"other": 16}}, "at_the_core": {"ang_from_the_core's_middle": 1.8, "side": "the extra half-plane's (compressed)", "clean_site's_Voronoi_volume_percent_over_the_crystal's": -4.2, "nearest_atoms": "11 Zr at 2.84–3.25 Å", "ang_off_its_site": 0.05, "host_atoms_that_moved_over_0.3_bonds": 0, "Lowdin_charge_e": 0.01, "moment_added_to_the_cell_muB": 0.0, "atoms": ["Ta 0.00 0.00 0.00", "Zr -2.84 0.06 -0.02", "Zr 2.85 0.14 -0.02", "Zr 0.05 -1.50 2.52", "Zr 0.14 2.94 -0.02", "Zr 0.05 -1.49 -2.54", "Zr -1.45 -2.72 -0.01", "Zr 1.56 -2.69 -0.02", "Zr -1.44 1.34 2.50", "Zr 1.46 1.34 2.51", "Zr -1.44 1.34 -2.53", "Zr 1.47 1.35 -2.57", "Zr -2.96 -1.52 2.54", "Zr -2.96 -1.52 -2.58", "Zr 3.04 -1.52 2.54", "Zr 3.04 -1.52 -2.58", "Zr -3.19 3.07 -0.02", "Zr 3.50 3.13 -0.01"]}, "in_the_perfect_crystal": {"nearest_atoms": "12 Zr at 3.11–3.12 Å", "ang_off_its_site": 0.0, "host_atoms_that_moved_over_0.3_bonds": 0, "Lowdin_charge_e": 0.13, "moment_added_to_the_cell_muB": 0.0, "atoms": ["Ta 0.00 0.00 0.00", "Zr 0.00 1.79 -2.53", "Zr 1.55 -0.90 -2.53", "Zr -1.55 -0.90 2.54", "Zr 0.00 1.79 2.54", "Zr 1.56 -0.90 2.54", "Zr -1.56 -0.90 -2.54", "Zr -3.12 0.01 0.00", "Zr -1.55 -2.71 0.00", "Zr -1.57 2.70 0.00", "Zr 1.55 -2.71 0.00", "Zr 1.57 2.70 0.00", "Zr 3.12 0.01 0.00", "Zr -3.20 1.85 2.57", "Zr -3.20 1.85 -2.57", "Zr 0.00 -3.69 2.57", "Zr 3.20 1.85 -2.57", "Zr 0.00 -3.69 -2.57", "Zr 3.20 1.85 2.57"]}}, "run_times": ["PBEsol relaxation of the host alone in the dipole's cell, with a search for lower electronic states, in our DFT code (648 atoms): 279 s on one H100.", "a search of a defect's sites and shapes, with the learned potential PET-MAD, 2 runs (256 to 648 atoms): 87 to 133 s each on 16 vCPUs (AMD EPYC).", "PBEsol relaxation of the defect in the dipole's cell, with a search for lower electronic states, in our DFT code, 4 runs (648 atoms): 206 to 216 s each on one H100.", "PBEsol single point of the host alone in the dipole's cell, on a finer mesh, in our DFT code (648 atoms): 116 s on one H100.", "PBEsol single point of the defect in the dipole's cell, on a finer mesh, in our DFT code (648 atoms): 110 s on one H100.", "r²SCAN single point of the defect in the dipole's cell, with a search for lower electronic states, in our DFT code (648 atoms): 433 s on one H100.", "r²SCAN single point of the host alone in the dipole's cell, with a search for lower electronic states, in our DFT code (648 atoms): 447 s on one H100.", "RPBE single point of the defect in the dipole's cell, with a search for lower electronic states, in our DFT code (648 atoms): 191 s on one H100.", "RPBE single point of the host alone in the dipole's cell, with a search for lower electronic states, in our DFT code (648 atoms): 210 s on one H100.", "PBEsol relaxation of the host alone in the perfect supercell, with a search for lower electronic states, in our DFT code (256 atoms): 39 s on one H100.", "PBEsol relaxation of the defect in the perfect supercell, with a search for lower electronic states, in our DFT code (256 atoms): 41 s on one H100.", "PBEsol single point of the host alone in the perfect supercell, on a finer mesh, in our DFT code (256 atoms): 26 s on one H100.", "PBEsol single point of the defect in the perfect supercell, on a finer mesh, in our DFT code (256 atoms): 30 s on one H100.", "r²SCAN single point of the defect in the perfect supercell, with a search for lower electronic states, in our DFT code (256 atoms): 69 s on one H100.", "r²SCAN single point of the host alone in the perfect supercell, with a search for lower electronic states, in our DFT code (256 atoms): 64 s on one H100.", "RPBE single point of the defect in the perfect supercell, with a search for lower electronic states, in our DFT code (256 atoms): 41 s on one H100.", "RPBE single point of the host alone in the perfect supercell, with a search for lower electronic states, in our DFT code (256 atoms): 40 s on one H100."]}